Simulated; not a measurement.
{"series": "Adsorption of the methylchlorosilanes on β-Si₃N₄(0001) with 6.0 NH₂ and 6.0 NH per nm², beyond DFT", "what_changes": "the number of Cl", "about": "These values are gathered from the members' own records, and the series may have further members that aren't given here. A pair of members is compared in the methods that have both. The methods disagree on it if two put it in opposite orders, each by more than any stated margin, and it's otherwise too close to tell if one is within that margin. Signs are counted likewise. A percentage is null where the mean size is within the margin. Agreement between methods doesn't show that they're right.", "quantities": [{"quantity": "adsorption energy, in eV", "methods_and_checks": ["Plane-wave PAW DFT, with one adsorbate in a periodic slab's cell. A learned potential proposed the poses, r²SCAN+rVV10 relaxed the best, and the other functionals took its lowest structure, which they relaxed again on metals and left as it was elsewhere, so another form may be lower in them. Each value is for the lowest structure found in which the adsorbate stays whole, counted from the clean slab and the free adsorbate, and is negative for binding. A member that reacted in every start, or in effect in its lowest structure, is missing. Reactions weren't searched for and no barrier was calculated, so a member with no remark on a lower product may be only metastable too. Members can also differ in their cell, as each one's coverage shows, and unlike surfaces in their slab's thickness and in how fully they're ended. The methods beyond DFT are single points on r²SCAN+rVV10's structures. The RPA takes the whole slab and PBEsol's orbitals, and rSE adds renormalised single excitations. A CCSD(T)-corrected value is RPA+rSE's on the slab, or failing that r²SCAN+rVV10's, plus CCSD(T)'s difference from it on a capped cluster."], "members": [{"member": "SiMe3Cl", "note": "0.7 per nm²; no bond to the surface; in r²SCAN+rVV10 its class is unchecked against measurements; in CCSD(T) its class is unchecked against measurements", "CCSD(T)-corrected": -0.38, "RPA+rSE": -0.4, "RPA": -0.31, "r²SCAN+rVV10": -0.44, "rev-vdW-DF2": -0.4, "RPBE-D3": -0.47, "HSE06-D3": -0.52, "ωB97M-V": -0.47}, {"member": "SiCl4", "note": "0.7 per nm²; Si bonded to the surface's N at 1.72 Å, hydrogen-bonded, with 1 N–H bond of the slab opened; in r²SCAN+rVV10 its class is unchecked against measurements; in CCSD(T) its class is unchecked against measurements", "CCSD(T)-corrected": -0.48, "RPA+rSE": -0.53, "RPA": -0.31, "r²SCAN+rVV10": -0.6, "rev-vdW-DF2": -0.52, "RPBE-D3": -0.49, "HSE06-D3": -0.82, "ωB97M-V": -0.63}], "agreement": {"margin": 0.05, "all methods": {"on_each_member's_sign": {"agree": 2, "disagree": 0}, "on_each_pair's_order": {"agree": 0, "disagree": 0, "too_close_to_tell": 1}}, "RPA+rSE against CCSD(T)-corrected": {"on_each_member's_sign": {"agree": 2, "disagree": 0}, "on_each_pair's_order": {"agree": 1, "disagree": 0}, "mean_difference": -0.035, "mean_absolute_difference_as_percent_of_the_mean_size": 8.1, "mean_absolute_difference_in_changes_between_members_as_percent_of_their_mean_size": 30.0}, "RPA against CCSD(T)-corrected": {"on_each_member's_sign": {"agree": 2, "disagree": 0}, "on_each_pair's_order": {"agree": 0, "disagree": 0, "too_close_to_tell": 1}, "mean_difference": 0.12, "mean_absolute_difference_as_percent_of_the_mean_size": 27.9, "mean_absolute_difference_in_changes_between_members_as_percent_of_their_mean_size": 100.0}, "r²SCAN+rVV10 against CCSD(T)-corrected": {"on_each_member's_sign": {"agree": 2, "disagree": 0}, "on_each_pair's_order": {"agree": 1, "disagree": 0}, "mean_difference": -0.09, "mean_absolute_difference_as_percent_of_the_mean_size": 20.9, "mean_absolute_difference_in_changes_between_members_as_percent_of_their_mean_size": 60.0}, "rev-vdW-DF2 against CCSD(T)-corrected": {"on_each_member's_sign": {"agree": 2, "disagree": 0}, "on_each_pair's_order": {"agree": 1, "disagree": 0}, "mean_difference": -0.03, "mean_absolute_difference_as_percent_of_the_mean_size": 7.0, "mean_absolute_difference_in_changes_between_members_as_percent_of_their_mean_size": 20.0}, "RPBE-D3 against CCSD(T)-corrected": {"on_each_member's_sign": {"agree": 2, "disagree": 0}, "on_each_pair's_order": {"agree": 0, "disagree": 0, "too_close_to_tell": 1}, "mean_difference": -0.05, "mean_absolute_difference_as_percent_of_the_mean_size": 11.6, "mean_absolute_difference_in_changes_between_members_as_percent_of_their_mean_size": 80.0}, "HSE06-D3 against CCSD(T)-corrected": {"on_each_member's_sign": {"agree": 2, "disagree": 0}, "on_each_pair's_order": {"agree": 1, "disagree": 0}, "mean_difference": -0.24, "mean_absolute_difference_as_percent_of_the_mean_size": 55.8, "mean_absolute_difference_in_changes_between_members_as_percent_of_their_mean_size": 200.0}, "ωB97M-V against CCSD(T)-corrected": {"on_each_member's_sign": {"agree": 2, "disagree": 0}, "on_each_pair's_order": {"agree": 1, "disagree": 0}, "mean_difference": -0.12, "mean_absolute_difference_as_percent_of_the_mean_size": 27.9, "mean_absolute_difference_in_changes_between_members_as_percent_of_their_mean_size": 60.0}}}]}